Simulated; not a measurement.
{"formula": "GaICl6", "space_group": "P2_1", "property": "band gap", "method": {"name": "HSE06, without phonons or spin–orbit coupling, but for the values that name the coupling", "program": "dft", "known_error": "In our tests on 31 oxides and halides of Zn, Cd, Ga, In, Ge, Sn or Sb, HSE06's gap was nearly always narrower than the measured one, by 0.55 eV on average."}, "notes": ["HSE06's band edges were sought on its k-mesh, at points where the ground state's bands lie at or near their edges, and where its own levels pointed to a narrower gap. So a place that symmetry doesn't fix is usually taken from those bands, and is only rough.", "The change that spin–orbit coupling makes to the gap is from HSE06 made self-consistent with it.", "Coordinates of k are in the reciprocal axes of the conventional cell."], "values": {"band_gap_eV": 3.44, "gap_type": "indirect", "valence_top_at": "Γ", "conduction_bottom_at": "near k = (0.28, 0, −0.03)", "least_direct_gap_eV": 3.48, "least_direct_gap_at": "Γ", "band_gap_with_spin_orbit_eV": 3.33, "least_direct_gap_with_spin_orbit_eV": 3.37}, "structure": {"cell": {"a": 6.053, "b": 10.852, "c": 6.984, "beta": 97.59}, "sites": [["Ga", "2a", 0.0865, 0, 0.0212], ["I", "2a", 0.4856, 0.341, 0.3043], ["Cl", "2a", 0.1887, 0.1287, 0.8174], ["Cl", "2a", 0.1929, 0.8096, 0.9511], ["Cl", "2a", 0.1997, 0.0394, 0.3195], ["Cl", "2a", 0.1981, 0.3871, 0.4883], ["Cl", "2a", 0.2851, 0.4917, 0.9999], ["Cl", "2a", 0.3091, 0.713, 0.4675]], "relaxed_in": "r²SCAN+rVV10", "starting_structure": "a guess, made by putting other elements into another crystal's structure, and relaxing or resizing it with learned potentials"}, "ground_state": {"method": "r²SCAN+rVV10", "program": "dft", "energy_above_hull_meV_per_atom": 0, "band_gap_eV": 2.53, "band_gap_with_spin_orbit_eV": 2.42, "magnetic_order": "none"}, "notes_on_the_results": {"notes": ["At their nearest, the two edges' k-points lie 0.29 Å⁻¹ apart."]}, "run_times": {"this_property": ["HSE06 single point with band energies, 2 runs (16 atoms): 21 s (8 k-points, bands at 2 k-points) and 51 s (24 k-points, bands at 6 k-points) on 16 vCPUs (AMD EPYC).", "HSE06+SOC single point with band energies (16 atoms, 8 k-points, bands at 2 k-points): 80 s on 32 vCPUs (AMD EPYC).", "Together these used 62 vCPU-minutes."]}}